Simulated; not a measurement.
{"material": "Pnma SrCO₃(101) on Ia-3 Lu₂O₃(100)", "family": "junctions of semiconductors and insulators", "design": {"substrate": "Lu2O3", "film": "SrCO3", "fit": 1}, "method": "One abrupt interface between two stoichiometric slabs in vacuum, at 0 K, with the film strained to the substrate. Indices are on the axes of each space group's standard setting. Each crystal was relaxed beforehand in r²SCAN+rVV10 in VASP. The learned potential PET-MAD ranked its faces and endings, and with D3 chose the arrangement, and but for magnetic metals and some other magnets set the film's thinning and inner displacements and each slab's far face, which DFT holds as they are. r²SCAN+rVV10 in our DFT code (PAW, 480 eV, dipole correction) relaxed up to 6 Å on each side of the interface, and the same atoms of each slab alone, for up to three pairs of endings. The values are those of the pair with the highest work of separation less the cost of its two cuts, which is the potential's less what the bare slabs gain in DFT. Band edges are those of the unstrained bulk crystals in HSE06, plus any spin–orbit shift from r²SCAN in VASP, lined up by the atoms' potentials in each slab's middle, and followed to the interface along any field there.", "check_against_measurements": {"summary": "The valence offsets were compared with published measurements on 103 pairs, whatever face was measured, and the conduction offsets on 40, many of them derived from measured gaps. They were 0.91 and 0.93 eV off (root mean square). Half of the valence offsets were within 0.38 eV, but 19 missed by over 1 eV, and the worst by 3.9 eV. Sorted afterwards, those with a face that is said to be made neutral by a partly filled plane, or with a warning of a field, did no better than predicting no change, and those with a gap of over 6 eV were about 1.2 eV off. The work and the dipole are unchecked. About a fifth of the library was added after this comparison: most of its magnets, ordered alloys and semimetals, every crystal of over 24 atoms, and those with Pr, Nd or a noble gas.", "properties": {"valence offset": {"bar": "missed, with a mean error in a change of 0.92 eV, against a bar of 0.35 and 1.76 for predicting no change", "least_change_taken_as_resolved": "0.95 eV"}, "conduction offset": {"bar": "missed, with a mean error in a change of 0.70 eV, against a bar of 0.35 and 1.42 for predicting no change", "least_change_taken_as_resolved": "0.95 eV"}}}, "warnings": ["The 4f electrons of Lu are held in the core, as for a trivalent atom, by pslibrary's PAW files with an added f projector that was set by agreement with VASP.", "Only those faces of Lu₂O₃ that have small cells were tried, so it may have one of lower energy.", "Nothing tests how far the two crystals would react in time, or whether this interface could be grown. Other faces, endings or oxygen contents can give very different values."], "caution": "Some of these results are doubtful; see the notes after them.", "substrate": {"formula": "Lu2O3", "space_group": "Ia-3", "face": "(100)", "cells_in_the_ending": 1, "outer_planes_before_relaxing": "O, Lu₂ at 1.2 Å, Lu₂ at 1.6 Å, O₇ at 2.4 Å (the cut goes through a plane of O₈, and leaves it partly filled, with O)", "on_the_relaxed_bare_face": "each element's outermost atom lies at a depth of 0.0 Å for O and 1.2 Å for Lu", "hse06_gap_eV": 5.72, "r2scan_rvv10_gap_without_spin_orbit_coupling_eV": 4.64, "spin_orbit_coupling_included": true, "bare_ionisation_energy_eV": 5.88, "bare_electron_affinity_eV": 0.16}, "film": {"formula": "SrCO3", "space_group": "Pnma", "face": "(101)", "cells_in_the_ending": 1, "outer_planes_before_relaxing": "O₂, SrC at 0.3 Å, SrO₃ at 1.0 Å, C at 1.2 Å", "on_the_relaxed_bare_face": "each element's outermost atom lies at a depth of 0.0 Å for O, 0.3 Å for C and 0.5 Å for Sr", "note": "The lattice lengths are the unstrained crystal's, and the bare levels the strained film's.", "hse06_gap_eV": 6.4, "r2scan_rvv10_gap_without_spin_orbit_coupling_eV": 5.05, "spin_orbit_coupling_included": true, "bare_ionisation_energy_eV": 6.75, "bare_electron_affinity_eV": 0.35}, "fit": "2 cells of SrCO₃(101) on 1 of Lu₂O₃(100), with [010] along [001], in 104.8 Å² and 320 atoms; the film is strained by +0.2% and −0.4% in the plane and +0.6% along its normal", "values": {"valence_offset_eV": -0.88, "conduction_offset_eV": -0.2, "work_of_separation_J_per_m2": 1.43, "shortest_distance_across_A": 2.22, "interface_dipole_eV": -0.01, "alignment": "staggered (type II), with the lower conduction edge in SrCO₃ and the higher valence edge in Lu₂O₃"}, "standard_errors": {}, "definitions": {"valence_offset_eV": "The film's valence edge less the substrate's.", "conduction_offset_eV": "The film's conduction edge less the substrate's.", "work_of_separation_J_per_m2": "The energy to part the interface into two relaxed slabs, with the film still strained.", "shortest_distance_across_A": "The shortest distance between an atom of the substrate and one of the film.", "interface_dipole_eV": "How far joining raises the film's levels against the substrate's, from where a common vacuum level puts them."}, "search": ["the learned potential PET-MAD, with D3's dispersion, relaxed 96 placings of 2 pairs of endings, and has a work of separation of 1.51 J/m² for this one", "Lu₂O₃ ends, before relaxing and in one cell of its face, in O, Lu₂ at 1.2 Å, Lu₂ at 1.6 Å, O₇ at 2.4 Å (the cut goes through a plane of O₈, and leaves it partly filled, with O)", "SrCO₃ ends, before relaxing and in one cell of its face, in O₂, SrC at 0.3 Å, SrO₃ at 1.0 Å, C at 1.2 Å"], "other_endings": ["in the same DFT with Lu₂O₃ ending in O₂, Lu₂ at 1.2 Å, Lu₂ at 1.6 Å, O₆ at 2.4 Å (the cut goes through a plane of O₈, and leaves it partly filled, with O₂), which ranks 0.47 J/m² behind: valence offset −0.49 eV, conduction offset +0.19 eV, dipole −1.55 eV and work of separation 0.89 J/m², with a bare ionisation energy of 7.80 eV for Lu₂O₃ and O–Lu nearest across (its joined cell's furthest atom, of O, moved 1.49 Å; less sure, for states deep in a bare slab's gap and a rearranged joined cell)"], "bonding": "shortest distance across 2.22 Å (O–Lu, the film's atom first); contacts within 1.17 times their covalent radii and 0.7 Å of both atoms' shortest: O–Lu 6.7 per nm² at 2.22–2.54 Å, Sr–O 3.8 per nm² at 2.25–2.50 Å, C–Lu 1.9 per nm² at 2.71–2.88 Å", "structure": {"cell_A": [[10.239, 0.0, 0.0], [0.0, 10.239, 0.0], [0.0, 0.0, 56.0]], "symbols": "O Lu Lu Lu Lu O O O O O O O O O O O Lu Lu Lu Lu Lu Lu Lu Lu O O O O O O O O O O O O Lu Lu Lu Lu Lu Lu Lu Lu O O O O O O O O O O O O Lu Lu Lu Lu Lu Lu Lu Lu O O O O O O O O O O O O Lu Lu Lu Lu Lu Lu Lu Lu O O O O O O O O O O O O Lu Lu Lu Lu Lu Lu Lu Lu O O O O O O O O O O O O Lu Lu Lu Lu Lu Lu Lu Lu O O O O O O O O O O O O Lu Lu Lu Lu Lu Lu Lu Lu O O O O O O O O O O O Lu Lu Lu Lu O O O Sr C O O O Sr C O O C Sr O O O C Sr O O O O Sr C O O O Sr C O O C Sr O O O C Sr O O O O Sr C O O O Sr C O O C Sr O O O C Sr O O O O Sr C O O O Sr C O O C Sr O O O C Sr O O O O Sr C O O O Sr C O O C Sr O O O C Sr O O O O Sr C O O O Sr C O O C Sr O O O C Sr O O O O Sr C O O O Sr C O O C Sr O O O C Sr O O O O Sr C O O O Sr C O O C Sr O O O C Sr O O", "substrate_atoms": 160, "positions_from_the_learned_potential_A": [[8.64, 6.4, 7.06], [4.77, 7.44, 8.26], [9.75, 7.62, 8.27], [2.53, 0.13, 8.6], [7.92, 5.1, 8.52], [1.36, 8.55, 9.0], [9.25, 3.62, 9.27], [6.37, 6.76, 9.22], [3.85, 1.58, 9.24], [3.63, 6.19, 9.32], [8.79, 9.01, 9.35], [6.96, 0.85, 9.49], [6.46, 4.0, 9.7], [1.24, 1.13, 9.8], [9.1, 6.34, 9.83], [4.07, 9.03, 9.36], [7.63, 7.8, 10.7], [7.76, 2.46, 10.45], [2.67, 2.43, 10.76], [2.55, 7.62, 10.66], [5.29, 0.43, 10.49], [10.12, 4.73, 10.81], [10.18, 9.93, 10.67], [5.22, 5.33, 10.68], [9.19, 1.22, 11.75], [4.03, 3.87, 11.72], [6.14, 9.03, 11.72], [1.13, 6.34, 11.67], [3.58, 1.1, 12.05], [1.57, 9.1, 11.98], [6.69, 6.24, 12.04], [8.69, 4.01, 12.1], [3.88, 6.68, 12.14], [6.37, 1.62, 12.12], [8.98, 8.69, 12.19], [1.26, 3.55, 12.05], [2.58, 5.12, 12.93], [7.64, 0.05, 12.92], [9.9, 2.55, 13.28], [0.33, 7.69, 13.26], [5.44, 7.68, 13.26], [4.82, 2.54, 13.27], [7.67, 5.12, 13.62], [2.56, 10.23, 13.6], [6.35, 3.56, 14.4], [3.89, 8.68, 14.4], [1.23, 1.56, 14.4], [9.01, 6.68, 14.4], [6.68, 9.13, 14.52], [8.68, 1.11, 14.52], [3.56, 4.01, 14.52], [1.56, 6.23, 14.52], [1.11, 9.01, 14.85], [6.23, 6.35, 14.85], [4.01, 1.23, 14.85], [9.13, 3.89, 14.85], [2.56, 2.56, 15.85], [2.56, 7.68, 15.85], [7.68, 7.68, 15.85], [7.68, 2.56, 15.85], [0.0, 5.46, 15.85], [5.12, 9.9, 15.85], [5.12, 4.78, 15.85], [0.0, 0.34, 15.85], [4.01, 6.35, 16.85], [9.13, 9.01, 16.85], [1.11, 3.89, 16.85], [6.23, 1.23, 16.85], [8.68, 6.23, 17.18], [6.68, 4.01, 17.18], [1.56, 1.11, 17.18], [3.56, 9.13, 17.18], [9.01, 1.56, 17.3], [1.23, 6.68, 17.3], [3.89, 3.56, 17.3], [6.35, 8.68, 17.3], [7.68, 0.0, 18.07], [2.56, 5.12, 18.07], [4.78, 7.68, 18.41], [5.46, 2.56, 18.41], [0.34, 2.56, 18.41], [9.9, 7.68, 18.41], [2.56, 0.0, 18.75], [7.68, 5.12, 18.75], [1.23, 8.68, 19.52], [9.01, 3.56, 19.52], [6.35, 6.68, 19.52], [3.89, 1.56, 19.52], [1.56, 4.01, 19.64], [3.56, 6.23, 19.64], [8.68, 9.13, 19.64], [6.68, 1.11, 19.64], [6.23, 3.89, 19.97], [1.11, 1.23, 19.97], [9.13, 6.35, 19.97], [4.01, 9.01, 19.97], [7.68, 7.68, 20.97], [7.68, 2.56, 20.97], [2.56, 2.56, 20.97], [2.56, 7.68, 20.97], [5.12, 0.34, 20.97], [0.0, 4.78, 20.97], [0.0, 9.9, 20.97], [5.12, 5.46, 20.97], [9.13, 1.23, 21.97], [4.01, 3.89, 21.97], [6.23, 9.01, 21.97], [1.11, 6.35, 21.97], [3.56, 1.11, 22.3], [1.56, 9.13, 22.3], [6.68, 6.23, 22.3], [8.68, 4.01, 22.3], [3.89, 6.68, 22.42], [6.35, 1.56, 22.42], [9.01, 8.68, 22.42], [1.23, 3.56, 22.42], [2.57, 5.11, 23.22], [7.68, 0.02, 23.21], [9.9, 2.56, 23.56], [0.35, 7.68, 23.57], [5.42, 7.69, 23.56], [4.79, 2.57, 23.57], [7.68, 5.13, 23.91], [2.57, 10.21, 23.9], [6.36, 3.58, 24.65], [3.86, 8.63, 24.71], [1.25, 1.55, 24.61], [9.03, 6.68, 24.81], [6.66, 9.15, 24.75], [8.67, 1.13, 24.78], [3.56, 4.02, 24.8], [1.59, 6.22, 24.78], [1.09, 9.01, 25.1], [6.21, 6.38, 25.13], [4.04, 1.22, 25.1], [9.15, 3.92, 25.11], [2.56, 2.49, 26.14], [2.52, 7.74, 26.38], [7.64, 7.84, 26.04], [7.71, 2.61, 26.14], [0.16, 5.45, 26.08], [5.03, 9.87, 26.2], [5.05, 4.88, 26.19], [0.01, 0.31, 26.11], [3.89, 6.28, 27.29], [9.03, 9.09, 27.03], [1.09, 3.82, 27.11], [6.27, 1.2, 27.12], [6.63, 4.03, 27.45], [1.53, 1.06, 27.4], [3.56, 9.17, 27.51], [8.95, 1.63, 27.7], [1.09, 6.6, 27.62], [3.83, 3.47, 27.64], [6.41, 8.69, 27.53], [7.73, 10.15, 28.33], [2.37, 5.03, 28.49], [5.52, 2.63, 28.47], [0.5, 2.28, 28.66], [1.52, 3.63, 29.83], [2.11, 9.96, 48.94], [10.1, 9.97, 48.94], [8.67, 7.84, 48.47], [0.99, 9.45, 48.62], [7.56, 5.58, 48.1], [9.78, 5.54, 48.14], [0.99, 8.32, 47.95], [8.66, 1.44, 47.79], [8.66, 4.99, 47.85], [0.98, 2.01, 47.1], [8.65, 3.84, 47.24], [0.98, 1.02, 46.29], [0.98, 4.45, 46.33], [8.66, 7.86, 46.03], [2.09, 0.49, 45.9], [10.11, 0.49, 45.9], [8.66, 6.74, 45.4], [0.99, 8.37, 45.36], [7.54, 6.22, 45.03], [9.77, 6.18, 45.08], [2.14, 3.08, 44.11], [10.16, 3.22, 44.22], [8.67, 0.98, 43.82], [0.98, 2.65, 43.76], [7.6, 8.99, 43.28], [9.81, 8.68, 43.32], [0.85, 1.6, 43.02], [8.63, 4.95, 43.01], [8.64, 8.33, 42.91], [1.09, 5.44, 42.26], [8.52, 7.37, 42.06], [0.97, 4.48, 41.41], [0.98, 7.85, 41.32], [8.75, 0.96, 41.3], [2.01, 3.81, 41.04], [10.04, 4.13, 41.0], [8.63, 10.16, 40.56], [0.95, 1.58, 40.5], [7.47, 9.77, 40.15], [9.66, 9.51, 40.18], [2.15, 6.41, 39.31], [10.18, 6.69, 39.28], [8.67, 4.37, 38.95], [0.98, 6.04, 38.89], [7.6, 2.14, 38.42], [9.81, 1.83, 38.45], [0.85, 4.99, 38.15], [8.63, 8.34, 38.14], [8.64, 1.48, 38.05], [1.09, 8.83, 37.4], [8.52, 0.52, 37.2], [0.97, 7.87, 36.54], [0.98, 1.0, 36.45], [8.75, 4.35, 36.43], [2.01, 7.2, 36.17], [10.04, 7.52, 36.13], [8.69, 3.32, 35.69], [0.98, 4.97, 35.71], [7.56, 2.85, 35.29], [9.78, 2.77, 35.26], [2.04, 9.93, 34.4], [10.06, 10.01, 34.27], [8.61, 7.8, 34.09], [0.93, 9.48, 33.91], [7.52, 5.48, 33.64], [9.72, 5.42, 33.7], [0.93, 8.47, 33.12], [8.61, 1.56, 33.31], [8.62, 4.95, 33.24], [0.9, 1.93, 32.45], [8.61, 4.01, 32.36], [1.06, 1.15, 31.45], [0.96, 4.38, 31.92], [8.43, 8.87, 30.02], [2.12, 0.45, 31.32], [0.09, 1.0, 30.58], [8.05, 7.79, 30.63], [0.71, 8.6, 30.6], [6.93, 7.24, 30.36], [8.86, 7.29, 31.49], [7.23, 9.96, 48.94], [4.98, 9.97, 48.94], [3.55, 7.84, 48.47], [6.11, 9.45, 48.62], [2.44, 5.58, 48.1], [4.66, 5.54, 48.14], [6.11, 8.32, 47.95], [3.54, 1.44, 47.79], [3.54, 4.99, 47.85], [6.1, 2.01, 47.1], [3.53, 3.84, 47.24], [6.1, 1.02, 46.29], [6.1, 4.45, 46.33], [3.54, 7.86, 46.03], [7.21, 0.49, 45.9], [4.99, 0.49, 45.9], [3.54, 6.74, 45.4], [6.11, 8.37, 45.36], [2.42, 6.22, 45.03], [4.65, 6.18, 45.08], [7.26, 3.08, 44.11], [5.04, 3.22, 44.22], [3.55, 0.98, 43.82], [6.1, 2.65, 43.76], [2.48, 8.99, 43.28], [4.69, 8.68, 43.32], [5.97, 1.6, 43.02], [3.51, 4.95, 43.01], [3.52, 8.33, 42.91], [6.21, 5.44, 42.26], [3.4, 7.37, 42.06], [6.09, 4.48, 41.41], [6.1, 7.85, 41.32], [3.63, 0.96, 41.3], [7.12, 3.81, 41.04], [4.92, 4.13, 41.0], [3.51, 10.16, 40.56], [6.06, 1.58, 40.5], [2.35, 9.77, 40.15], [4.54, 9.51, 40.18], [7.27, 6.41, 39.31], [5.06, 6.69, 39.28], [3.55, 4.37, 38.95], [6.1, 6.04, 38.89], [2.48, 2.14, 38.42], [4.69, 1.83, 38.45], [5.97, 4.99, 38.15], [3.51, 8.34, 38.14], [3.52, 1.48, 38.05], [6.21, 8.83, 37.4], [3.4, 0.52, 37.2], [6.09, 7.87, 36.54], [6.1, 1.0, 36.45], [3.63, 4.35, 36.43], [7.12, 7.2, 36.17], [4.92, 7.52, 36.13], [3.57, 3.31, 35.7], [6.08, 4.97, 35.68], [2.43, 2.83, 35.31], [4.66, 2.75, 35.28], [7.2, 9.96, 34.37], [4.97, 9.99, 34.25], [3.53, 7.84, 34.05], [6.1, 9.42, 33.94], [2.44, 5.5, 33.63], [4.65, 5.52, 33.59], [6.11, 8.31, 33.32], [3.49, 1.5, 33.32], [3.54, 4.94, 33.28], [6.36, 1.44, 32.13], [3.54, 3.88, 32.58], [6.22, 1.78, 30.93], [6.13, 5.22, 31.62], [3.39, 7.71, 31.34], [6.29, 0.94, 29.93], [5.94, 3.01, 30.6], [3.05, 6.63, 30.77], [4.84, 7.9, 29.04], [1.81, 6.36, 30.53], [3.94, 5.82, 30.28]], "relaxed_positions_A": [[8.64, 6.4, 7.06], [4.77, 7.44, 8.26], [9.75, 7.62, 8.27], [2.53, 0.13, 8.6], [7.92, 5.1, 8.52], [1.36, 8.55, 9.0], [9.25, 3.62, 9.27], [6.37, 6.76, 9.22], [3.85, 1.58, 9.24], [3.63, 6.19, 9.32], [8.79, 9.01, 9.35], [6.96, 0.85, 9.49], [6.46, 4.0, 9.7], [1.24, 1.13, 9.8], [9.1, 6.34, 9.83], [4.07, 9.03, 9.36], [7.63, 7.8, 10.7], [7.76, 2.46, 10.45], [2.67, 2.43, 10.76], [2.55, 7.62, 10.66], [5.29, 0.43, 10.49], [10.12, 4.73, 10.81], [10.18, 9.93, 10.67], [5.22, 5.33, 10.68], [9.19, 1.22, 11.75], [4.03, 3.87, 11.72], [6.14, 9.03, 11.72], [1.13, 6.34, 11.67], [3.58, 1.1, 12.05], [1.57, 9.1, 11.98], [6.69, 6.24, 12.04], [8.69, 4.01, 12.1], [3.88, 6.68, 12.14], [6.37, 1.62, 12.12], [8.98, 8.69, 12.19], [1.26, 3.55, 12.05], [2.58, 5.12, 12.93], [7.64, 0.05, 12.92], [9.9, 2.55, 13.28], [0.33, 7.69, 13.26], [5.44, 7.68, 13.26], [4.82, 2.54, 13.27], [7.67, 5.12, 13.62], [2.56, 10.23, 13.6], [6.35, 3.56, 14.4], [3.89, 8.68, 14.4], [1.23, 1.56, 14.4], [9.01, 6.68, 14.4], [6.68, 9.13, 14.52], [8.68, 1.11, 14.52], [3.56, 4.01, 14.52], [1.56, 6.23, 14.52], [1.11, 9.01, 14.85], [6.23, 6.35, 14.85], [4.01, 1.23, 14.85], [9.13, 3.89, 14.85], [2.56, 2.56, 15.85], [2.56, 7.68, 15.85], [7.68, 7.68, 15.85], [7.68, 2.56, 15.85], [0.0, 5.46, 15.85], [5.12, 9.9, 15.85], [5.12, 4.78, 15.85], [0.0, 0.34, 15.85], [4.01, 6.35, 16.85], [9.13, 9.01, 16.85], [1.11, 3.89, 16.85], [6.23, 1.23, 16.85], [8.68, 6.23, 17.18], [6.68, 4.01, 17.18], [1.56, 1.11, 17.18], [3.56, 9.13, 17.18], [9.01, 1.56, 17.3], [1.23, 6.68, 17.3], [3.89, 3.56, 17.3], [6.35, 8.68, 17.3], [7.68, 0.0, 18.07], [2.56, 5.12, 18.07], [4.78, 7.68, 18.41], [5.46, 2.56, 18.41], [0.34, 2.56, 18.41], [9.9, 7.68, 18.41], [2.56, 0.0, 18.75], [7.68, 5.12, 18.75], [1.23, 8.68, 19.52], [9.01, 3.56, 19.52], [6.35, 6.68, 19.52], [3.89, 1.56, 19.52], [1.56, 4.01, 19.64], [3.56, 6.23, 19.64], [8.68, 9.13, 19.64], [6.68, 1.11, 19.64], [6.23, 3.89, 19.97], [1.11, 1.23, 19.97], [9.13, 6.35, 19.97], [4.01, 9.01, 19.97], [7.68, 7.68, 20.97], [7.68, 2.56, 20.97], [2.56, 2.56, 20.97], [2.56, 7.68, 20.97], [5.12, 0.34, 20.97], [0.0, 4.78, 20.97], [0.0, 9.9, 20.97], [5.12, 5.46, 20.97], [9.13, 1.23, 21.97], [4.01, 3.89, 21.97], [6.23, 9.01, 21.97], [1.11, 6.35, 21.97], [3.56, 1.11, 22.3], [1.56, 9.13, 22.3], [6.68, 6.23, 22.3], [8.68, 4.01, 22.3], [3.89, 6.68, 22.42], [6.35, 1.56, 22.42], [9.01, 8.68, 22.42], [1.23, 3.56, 22.42], [2.57, 5.11, 23.18], [7.68, 0.02, 23.17], [9.9, 2.56, 23.53], [0.36, 7.69, 23.54], [5.43, 7.68, 23.53], [4.78, 2.56, 23.54], [7.68, 5.13, 23.9], [2.57, 10.21, 23.87], [6.35, 3.59, 24.64], [3.87, 8.64, 24.67], [1.23, 1.54, 24.58], [9.04, 6.67, 24.78], [6.66, 9.15, 24.72], [8.66, 1.14, 24.76], [3.55, 4.0, 24.76], [1.6, 6.23, 24.74], [1.1, 9.0, 25.08], [6.23, 6.38, 25.11], [4.02, 1.21, 25.08], [9.13, 3.92, 25.1], [2.55, 2.49, 26.06], [2.53, 7.72, 26.28], [7.65, 7.86, 25.98], [7.7, 2.6, 26.08], [0.17, 5.45, 26.02], [5.03, 9.86, 26.14], [5.05, 4.85, 26.11], [0.01, 0.31, 26.05], [3.87, 6.25, 27.21], [9.02, 9.12, 27.0], [1.1, 3.83, 27.04], [6.26, 1.19, 27.07], [6.6, 3.99, 27.42], [1.51, 1.08, 27.35], [3.56, 9.12, 27.45], [8.93, 1.64, 27.62], [1.11, 6.6, 27.55], [3.83, 3.46, 27.56], [6.41, 8.71, 27.47], [7.71, 10.18, 28.24], [2.39, 5.03, 28.38], [5.49, 2.61, 28.39], [0.47, 2.33, 28.55], [1.5, 3.66, 29.74], [2.13, 9.97, 48.82], [10.12, 9.97, 48.82], [8.69, 7.84, 48.35], [1.01, 9.45, 48.5], [7.58, 5.58, 47.98], [9.8, 5.55, 48.02], [1.01, 8.33, 47.84], [8.68, 1.44, 47.67], [8.68, 4.99, 47.74], [1.0, 2.01, 46.98], [8.67, 3.84, 47.12], [1.0, 1.02, 46.17], [1.0, 4.45, 46.22], [8.68, 7.87, 45.92], [2.11, 0.49, 45.78], [10.13, 0.5, 45.78], [8.68, 6.74, 45.28], [1.01, 8.37, 45.24], [7.56, 6.22, 44.92], [9.79, 6.19, 44.96], [2.16, 3.08, 43.99], [10.18, 3.22, 44.1], [8.68, 0.98, 43.71], [1.0, 2.65, 43.64], [7.62, 8.99, 43.17], [9.83, 8.68, 43.2], [0.87, 1.61, 42.9], [8.65, 4.96, 42.89], [8.66, 8.33, 42.8], [1.11, 5.44, 42.15], [8.54, 7.37, 41.95], [0.99, 4.49, 41.29], [1.0, 7.85, 41.2], [8.77, 0.96, 41.18], [2.02, 3.81, 40.92], [10.06, 4.13, 40.89], [8.65, 10.16, 40.44], [0.96, 1.58, 40.38], [7.49, 9.77, 40.04], [9.68, 9.51, 40.06], [2.17, 6.41, 39.19], [10.2, 6.69, 39.16], [8.68, 4.37, 38.84], [1.0, 6.04, 38.78], [7.62, 2.14, 38.3], [9.83, 1.83, 38.33], [0.87, 5.0, 38.03], [8.65, 8.35, 38.02], [8.66, 1.48, 37.93], [1.11, 8.83, 37.28], [8.54, 0.52, 37.08], [0.99, 7.88, 36.43], [1.0, 1.0, 36.33], [8.77, 4.35, 36.32], [2.02, 7.2, 36.05], [10.06, 7.52, 36.02], [8.71, 3.31, 35.57], [0.99, 4.97, 35.57], [7.57, 2.85, 35.18], [9.79, 2.76, 35.15], [2.07, 9.95, 34.29], [10.09, 10.02, 34.17], [8.65, 7.82, 33.92], [0.97, 9.5, 33.79], [7.51, 5.5, 33.52], [9.72, 5.41, 33.61], [0.97, 8.5, 32.98], [8.65, 1.56, 33.15], [8.62, 4.96, 33.14], [0.95, 1.96, 32.37], [8.6, 4.01, 32.27], [1.07, 1.18, 31.35], [0.97, 4.43, 31.79], [8.41, 8.92, 29.94], [2.12, 0.46, 31.2], [0.07, 1.05, 30.51], [8.07, 7.81, 30.53], [0.72, 8.65, 30.29], [6.97, 7.23, 30.28], [8.92, 7.32, 31.38], [7.25, 9.97, 48.82], [5.0, 9.97, 48.82], [3.57, 7.84, 48.35], [6.13, 9.45, 48.5], [2.46, 5.58, 47.98], [4.68, 5.55, 48.02], [6.13, 8.33, 47.84], [3.56, 1.44, 47.67], [3.56, 4.99, 47.74], [6.12, 2.01, 46.98], [3.55, 3.84, 47.12], [6.12, 1.02, 46.17], [6.12, 4.45, 46.22], [3.56, 7.87, 45.92], [7.23, 0.49, 45.78], [5.01, 0.5, 45.78], [3.56, 6.74, 45.28], [6.13, 8.37, 45.24], [2.44, 6.22, 44.92], [4.67, 6.19, 44.96], [7.28, 3.08, 43.99], [5.06, 3.22, 44.1], [3.56, 0.98, 43.71], [6.12, 2.65, 43.64], [2.5, 8.99, 43.17], [4.71, 8.68, 43.2], [5.99, 1.61, 42.9], [3.53, 4.96, 42.89], [3.54, 8.33, 42.8], [6.23, 5.44, 42.15], [3.42, 7.37, 41.95], [6.11, 4.49, 41.29], [6.12, 7.85, 41.2], [3.65, 0.96, 41.18], [7.14, 3.81, 40.92], [4.94, 4.13, 40.89], [3.53, 10.16, 40.44], [6.08, 1.58, 40.38], [2.37, 9.77, 40.04], [4.56, 9.51, 40.06], [7.29, 6.41, 39.19], [5.08, 6.69, 39.16], [3.56, 4.37, 38.84], [6.12, 6.04, 38.78], [2.5, 2.14, 38.3], [4.71, 1.83, 38.33], [5.99, 5.0, 38.03], [3.53, 8.35, 38.02], [3.54, 1.48, 37.93], [6.23, 8.83, 37.28], [3.42, 0.52, 37.08], [6.11, 7.88, 36.43], [6.12, 1.0, 36.33], [3.65, 4.35, 36.32], [7.14, 7.2, 36.05], [4.94, 7.52, 36.02], [3.59, 3.3, 35.59], [6.09, 4.98, 35.54], [2.45, 2.82, 35.22], [4.68, 2.75, 35.18], [7.24, 9.98, 34.28], [5.01, 10.01, 34.19], [3.55, 7.86, 33.89], [6.13, 9.44, 33.87], [2.44, 5.53, 33.56], [4.66, 5.52, 33.5], [6.14, 8.33, 33.25], [3.53, 1.5, 33.15], [3.54, 4.95, 33.2], [6.33, 1.48, 32.08], [3.51, 3.88, 32.51], [6.2, 1.81, 30.88], [6.12, 5.24, 31.5], [3.56, 7.61, 31.3], [6.4, 1.0, 29.88], [5.82, 3.02, 30.55], [3.12, 6.59, 30.68], [4.86, 7.81, 28.89], [1.87, 6.43, 30.43], [3.95, 5.72, 30.17]], "largest_force_eV_per_A": 0.066}, "notes_on_the_results": {"known_limit": "Where our DFT code holds a lanthanide's 4f shell in the core, it uses pslibrary's PAW files with an added f projector. That projector was set by agreement with VASP, so a repeat in VASP isn't wholly independent. ", "warnings": ["Alone, the slab of Lu₂O₃ has states deep in its gap, as a face that isn't fully reconstructed does. Its bare levels, the dipole and the work may therefore be far from a real surface's, and so may the line-up where the crystals hardly bond.", "The joined cell has rearranged, moving an atom of O in SrCO₃ by 2.6 Å, and another search could end elsewhere.", "The crystals have begun to react or mix, and the values include that. These atoms have lost at least half of their shortest bonds to their own crystal, and are bonded to the other: 1 Sr of SrCO₃ (from O to O)."]}, "run_times": ["structure search with the learned potential PET-MAD and D3 (320 atoms): 2,059 s on 16 vCPUs (AMD EPYC).", "r²SCAN+rVV10 potentials and edges of a bulk crystal in our DFT code (40 atoms): 13 s on 16 vCPUs (AMD EPYC).", "HSE06 band edges of a bulk crystal in our DFT code (40 atoms): 102 s on 60 vCPUs (AMD EPYC).", "r²SCAN+rVV10 potentials and edges of a bulk crystal in our DFT code (20 atoms): 7 s on 16 vCPUs (AMD EPYC).", "HSE06 band edges of a bulk crystal in our DFT code (20 atoms): 9 s on 16 vCPUs (AMD EPYC).", "r²SCAN+rVV10 relaxation of a slab in our DFT code, 6 runs (160 to 320 atoms): 936 to 14,970 s each on 16 vCPUs (AMD EPYC, Intel Xeon).", "r²SCAN+rVV10 single point of a slab in our DFT code, 4 runs (160 to 320 atoms): 236 to 4,009 s each on 16 vCPUs (AMD EPYC, Intel Xeon).", "r²SCAN+rVV10 relaxation of a slab in our DFT code (160 atoms): 129 s on 16 vCPUs (Intel Xeon).", "r²SCAN+rVV10 single point of a slab in our DFT code (160 atoms): 108 s on 16 vCPUs (Intel Xeon)."]}